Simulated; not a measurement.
{"formula": "Fr4OsO4", "space_group": "I4/m", "property": "magnetic ground state among collinear orders", "method": {"name": "r²SCAN+rVV10", "program": "dft", "known_error": "On insulators without a U in our tests, it told rightly whether a magnet has a net moment or is an antiferromagnet in 124 of 135, missed measured ordered moments by 0.4 μB on average, and gave an order to 9 of 22 that really have none."}, "notes": ["The moments are spins alone, and a site's is that within a sphere whose radius is about 0.4 of its atom's shortest bond. That holds only a third to three quarters of a 4d or 5d ion's spin.", "The values with spin–orbit coupling rest on a further run, with no atom moved and the spins started along c. All the others leave it out.", "Nearly all the compounds of Fr from which the hull is built are copies of like elements' compounds, so a missing competing phase is likelier than usual.", "Without a U, the gap in r²SCAN+rVV10 of a compound with moments on an open d shell can be several times too narrow.", "With spin–orbit coupling a gap in r²SCAN+rVV10 is usually too narrow, so it needn't be nearer the real one than the gap without.", "The magnetic orders were compared without spin–orbit coupling, which is strong on Os, and can change which is lowest."], "caution": "Some of these results are doubtful; see the notes after them.", "values": {"magnetic_order": "antiferromagnetic", "kind_of_order_is_decided_in_this_method": true, "net_moment_μB_per_formula_unit": 0.0, "site_moments_μB": {"Os": [0.82, -0.82], "O": [0.14, -0.14]}, "with_spin_orbit": {"sizes_of_spin_moments_μB": {"Os": 0.79}}, "without_it_on_the_same_k_points": {"sizes_of_spin_moments_μB": {"Os": 0.82}}, "list_of_orders": [{"order": "the ground state's order (spins opposed in all of the Os–Os pairs at 6.00 Å and half at 6.88 Å)", "energy_meV_per_magnetic_atom": -9.0}, {"order": "spins opposed in none of the Os–Os pairs at 6.00 Å and all at 6.88 Å", "energy_meV_per_magnetic_atom": -1.3}, {"order": "spins opposed in none of the Os–Os pairs at 6.00 Å and half at 6.88 Å", "energy_meV_per_magnetic_atom": -0.8}, {"order": "parallel spins", "energy_meV_per_magnetic_atom": 0}]}, "structure": {"cell": {"a": 8.749, "c": 6.001}, "sites": [["Fr", "8h", 0.2025, 0.3958, 0], ["Os", "2a", 0, 0, 0], ["O", "8h", 0.0673, 0.7936, 0]], "relaxed_in": "r²SCAN+rVV10", "starting_structure": "a guess, made by putting other elements into another crystal's structure, with its cell estimated from like compounds, by learned potentials and a fit to DFT's volumes"}, "ground_state": {"method": "r²SCAN+rVV10", "program": "dft", "energy_above_hull_meV_per_atom": 0}, "notes_on_the_results": {"notes": ["By their coarse meshes of k-points, the list's energies can be several meV off.", "Spins are opposed in all of the Os–Os pairs at 6.00 Å and in half at 6.88 Å. The spins form alternating (101) layers, 4.9 Å apart. With its spins parallel, the net moment is 2.00 μB per formula unit, which counts the spin outside the spheres too.", "This is the lowest state found from five collinear starts. The list's distances and energies, per Os, are from rougher runs with fewer k-points, on the structure relaxed from parallel spins. With the full k-points, and relaxed only where that promised a gain, this state lies 9.0 meV per Os below parallel spins. Relaxing this order promised next to no gain, so its structure is the one to which the parallel start relaxed. The list leaves out the state without moments, which lies at +714."]}}